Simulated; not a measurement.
{"formula": "Zn4FeSe5", "space_group": "Cm", "property": "Bader charges", "method": {"name": "r²SCAN, with Bader's analysis of the density", "program": "our DFT code", "known_error": "In our tests on over 100 crystals, our DFT code's and VASP's mean charges of an element differed by 0.01 e in the median, and by about 0.3 e at most, in perchlorates, where our DFT code's match a calculation with all the electrons."}, "notes": ["Sites are numbered by element in the order of the structure's list, and are given only where an element's atoms differ by 0.05 e or more.", "A Bader charge is not an oxidation state: in a salt it's usually smaller, and in an alloy it also counts how the atoms share the space.", "Our own script averages the atoms' charges, and gives any maximum of the density on a bond between two like atoms of a non-metal or metalloid to those atoms.", "The remaining notes are on the crystal's structure and ground state.", "r²SCAN can choose the wrong magnetic order, or give one to a crystal that really has none."], "caution": "The crystal's structure or ground state is in some doubt; see the notes after the results.", "structure": {"cell": {"a": 13.308, "b": 4.005, "c": 9.825, "beta": 119.6}, "sites": [["Zn", "2a", 0, 0, 0], ["Zn", "2a", 0.1999, 0, 0.7983], ["Zn", "2a", 0.3999, 0, 0.5999], ["Zn", "2a", 0.6009, 0, 0.3998], ["Fe", "2a", 0.7991, 0, 0.1976], ["Se", "2a", 0, 0, 0.2493], ["Se", "2a", 0.2002, 0, 0.0491], ["Se", "2a", 0.4001, 0, 0.8496], ["Se", "2a", 0.5996, 0, 0.649], ["Se", "2a", 0.8001, 0, 0.4489]], "relaxed_in": "r²SCAN", "starting_structure": "a guess, made by putting other elements into another crystal's structure, and relaxing or resizing it with learned potentials"}, "values": {"mean_charges_e": {"Zn": 0.83, "Fe": 0.97, "Se": -0.86}, "charges_of_unlike_sites_e": {"Se1": -0.87, "Se2": -0.89, "Se3": -0.83, "Se4": -0.83, "Se5": -0.87}, "mean_basin_volumes_Å3": {"Zn": 14.7, "Fe": 14.7, "Se": 30.8}}, "ground_state": {"method": "r²SCAN", "program": "our DFT code", "energy_above_hull_meV_per_atom": 33, "magnetic_order": "antiferromagnetic"}, "notes_on_the_results": {"notes": ["The remaining notes are on the crystal's structure and ground state.", "In its magnetic order, a distortion strains the crystal by up to 0.7% and shifts atoms by up to 0.02 Å, which is averaged out in the structure that is given.", "Without a U, the gap in r²SCAN of a compound with moments on an open d shell can be several times too narrow."]}, "run_times": {"this_property": ["Our DFT code, r²SCAN single point with Bader charges (20 atoms, 96 k-points, spin-polarised): 1.9 min on 16 vCPUs (AMD EPYC)."]}}